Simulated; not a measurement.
{"series": "Wet etching by F⁻, with 3 further water molecules: SiH₂(OH) bound to a dopant", "what_changes": "the group that leaves", "about": "These values are gathered from the members' own records, and the series may have further members that aren't given here. A pair of members is compared in the methods that have both. The methods disagree on it if two put it in opposite orders, each by more than any stated margin, and it's otherwise too close to tell if one is within that margin. Signs are counted likewise. A percentage is null where the mean size is within the margin. Agreement between methods doesn't show that they're right.", "quantities": [{"quantity": "the free-energy barrier at 25 °C, in kJ/mol, as the largest rise from the separate reactants, their complex or an intermediate", "methods_and_checks": ["Each cluster is a free molecule, whose name gives the bond that breaks after a dash, or as atoms 1 and 2 of its SMILES, and one step's rate isn't a film's etch rate. The functionals' values are def2-TZVPD single points by PySCF 2.15.1, in SMD water unless another continuum is named, on B3LYP-D4's structures, which a learned potential proposed, and with B3LYP-D4's vibrations. Any CCSD(T) is Psi4 1.11's DLPNO, with MP2's correction to the basis limit and ωB97M-V's solvation. The separate reactants are the cluster alone, and the etchant with its waters, each at 1 mol/L but for water, which is pure. Every method's barrier is along the path whose top is the lowest found by ωB97M-V, though it may start from a minimum beside that path, and every method's highest free energy is on that same path, which needn't be the lowest by the other methods. These calculations missed their check against measurements. ωB97M-V's barriers are 13 kJ/mol (17%) off on average for molecules in water, and order 49 of 53 clearly different pairs rightly, but its differences are about as far off as the measured ones are large. Against films' etch rates it's 27 kJ/mol (30%) off for Si, Ge and their compounds, and 44 (54%) too low for metals' oxides. It orders only 24 of 35 clear pairs of films rightly, and wrongly makes nitride faster than silica in dilute HF, and Ge slower than Si in H₂O₂."], "members": [{"member": "SiH₂(OH)–SiH₃", "note": "Associative.", "ωB97M-V": 48.2, "PBE0-D3(BJ)": 52.6, "r²SCAN-D4": 47.5, "LC-ωPBE-D3(BJ)": 70.6, "CCSD(T)": 58.2, "ωB97M-V in C-PCM": 41.5}, {"member": "SiH₂(OH)–BH₃⁻", "note": "Direct. Its record lists a doubt.", "ωB97M-V": 158.0, "PBE0-D3(BJ)": 146.7, "r²SCAN-D4": 132.0, "LC-ωPBE-D3(BJ)": 157.3, "CCSD(T)": 161.7, "ωB97M-V in C-PCM": 159.3}, {"member": "SiH₂(OH)–PH₂", "note": "Associative.", "ωB97M-V": 41.4, "PBE0-D3(BJ)": 44.7, "r²SCAN-D4": 39.1, "LC-ωPBE-D3(BJ)": 57.2, "CCSD(T)": 44.6, "ωB97M-V in C-PCM": 36.9}, {"member": "SiH₂(OH)–AsH₂", "note": "Associative.", "ωB97M-V": 43.2, "PBE0-D3(BJ)": 48.5, "r²SCAN-D4": 39.2, "LC-ωPBE-D3(BJ)": 51.8, "CCSD(T)": 50.7, "ωB97M-V in C-PCM": 36.3}, {"member": "SiH₂(OH)–SbH₂", "note": "Associative.", "ωB97M-V": 41.6, "PBE0-D3(BJ)": 46.7, "r²SCAN-D4": 41.8, "LC-ωPBE-D3(BJ)": 47.4, "CCSD(T)": 47.8, "ωB97M-V in C-PCM": 36.2}], "agreement": {"margin": 4.0, "all methods": {"on_each_member's_sign": {"agree": 5, "disagree": 0}, "on_each_pair's_order": {"agree": 7, "disagree": 1, "too_close_to_tell": 2}}, "PBE0-D3(BJ) against ωB97M-V": {"on_each_member's_sign": {"agree": 5, "disagree": 0}, "on_each_pair's_order": {"agree": 7, "disagree": 0, "too_close_to_tell": 3}, "mean_difference": 1.36, "mean_absolute_difference_as_percent_of_the_mean_size": 8.8, "mean_absolute_difference_in_changes_between_members_as_percent_of_their_mean_size": 14.6}, "r²SCAN-D4 against ωB97M-V": {"on_each_member's_sign": {"agree": 5, "disagree": 0}, "on_each_pair's_order": {"agree": 7, "disagree": 0, "too_close_to_tell": 3}, "mean_difference": -6.56, "mean_absolute_difference_as_percent_of_the_mean_size": 10.0, "mean_absolute_difference_in_changes_between_members_as_percent_of_their_mean_size": 23.2}, "LC-ωPBE-D3(BJ) against ωB97M-V": {"on_each_member's_sign": {"agree": 5, "disagree": 0}, "on_each_pair's_order": {"agree": 7, "disagree": 0, "too_close_to_tell": 3}, "mean_difference": 10.4, "mean_absolute_difference_as_percent_of_the_mean_size": 16.0, "mean_absolute_difference_in_changes_between_members_as_percent_of_their_mean_size": 23.4}, "CCSD(T) against ωB97M-V": {"on_each_member's_sign": {"agree": 5, "disagree": 0}, "on_each_pair's_order": {"agree": 7, "disagree": 0, "too_close_to_tell": 3}, "mean_difference": 6.12, "mean_absolute_difference_as_percent_of_the_mean_size": 9.2, "mean_absolute_difference_in_changes_between_members_as_percent_of_their_mean_size": 7.3}, "ωB97M-V in C-PCM against ωB97M-V": {"on_each_member's_sign": {"agree": 5, "disagree": 0}, "on_each_pair's_order": {"agree": 7, "disagree": 0, "too_close_to_tell": 3}, "mean_difference": -4.44, "mean_absolute_difference_as_percent_of_the_mean_size": 7.5, "mean_absolute_difference_in_changes_between_members_as_percent_of_their_mean_size": 7.8}}}, {"quantity": "the path's highest free energy above the separate reactants at 25 °C, in kJ/mol", "methods_and_checks": ["Each cluster is a free molecule, whose name gives the bond that breaks after a dash, or as atoms 1 and 2 of its SMILES, and one step's rate isn't a film's etch rate. The functionals' values are def2-TZVPD single points by PySCF 2.15.1, in SMD water unless another continuum is named, on B3LYP-D4's structures, which a learned potential proposed, and with B3LYP-D4's vibrations. Any CCSD(T) is Psi4 1.11's DLPNO, with MP2's correction to the basis limit and ωB97M-V's solvation. The separate reactants are the cluster alone, and the etchant with its waters, each at 1 mol/L but for water, which is pure. Every method's barrier is along the path whose top is the lowest found by ωB97M-V, though it may start from a minimum beside that path, and every method's highest free energy is on that same path, which needn't be the lowest by the other methods. These calculations missed their check against measurements. ωB97M-V's barriers are 13 kJ/mol (17%) off on average for molecules in water, and order 49 of 53 clearly different pairs rightly, but its differences are about as far off as the measured ones are large. Against films' etch rates it's 27 kJ/mol (30%) off for Si, Ge and their compounds, and 44 (54%) too low for metals' oxides. It orders only 24 of 35 clear pairs of films rightly, and wrongly makes nitride faster than silica in dilute HF, and Ge slower than Si in H₂O₂."], "members": [{"member": "SiH₂(OH)–SiH₃", "ωB97M-V": 48.2, "PBE0-D3(BJ)": 52.6, "r²SCAN-D4": 47.5, "LC-ωPBE-D3(BJ)": 70.6, "CCSD(T)": 58.2, "ωB97M-V in C-PCM": 41.5}, {"member": "SiH₂(OH)–BH₃⁻", "ωB97M-V": 158.0, "PBE0-D3(BJ)": 146.7, "r²SCAN-D4": 132.0, "LC-ωPBE-D3(BJ)": 157.3, "CCSD(T)": 161.7, "ωB97M-V in C-PCM": 159.3}, {"member": "SiH₂(OH)–PH₂", "ωB97M-V": 41.4, "PBE0-D3(BJ)": 44.7, "r²SCAN-D4": 39.1, "LC-ωPBE-D3(BJ)": 57.2, "CCSD(T)": 44.6, "ωB97M-V in C-PCM": 36.9}, {"member": "SiH₂(OH)–AsH₂", "ωB97M-V": 43.2, "PBE0-D3(BJ)": 48.5, "r²SCAN-D4": 39.2, "LC-ωPBE-D3(BJ)": 51.8, "CCSD(T)": 50.7, "ωB97M-V in C-PCM": 36.3}, {"member": "SiH₂(OH)–SbH₂", "ωB97M-V": 41.6, "PBE0-D3(BJ)": 46.7, "r²SCAN-D4": 41.8, "LC-ωPBE-D3(BJ)": 47.4, "CCSD(T)": 47.8, "ωB97M-V in C-PCM": 36.2}], "agreement": {"margin": 4.0, "all methods": {"on_each_member's_sign": {"agree": 5, "disagree": 0}, "on_each_pair's_order": {"agree": 7, "disagree": 1, "too_close_to_tell": 2}}, "PBE0-D3(BJ) against ωB97M-V": {"on_each_member's_sign": {"agree": 5, "disagree": 0}, "on_each_pair's_order": {"agree": 7, "disagree": 0, "too_close_to_tell": 3}, "mean_difference": 1.36, "mean_absolute_difference_as_percent_of_the_mean_size": 8.8, "mean_absolute_difference_in_changes_between_members_as_percent_of_their_mean_size": 14.6}, "r²SCAN-D4 against ωB97M-V": {"on_each_member's_sign": {"agree": 5, "disagree": 0}, "on_each_pair's_order": {"agree": 7, "disagree": 0, "too_close_to_tell": 3}, "mean_difference": -6.56, "mean_absolute_difference_as_percent_of_the_mean_size": 10.0, "mean_absolute_difference_in_changes_between_members_as_percent_of_their_mean_size": 23.2}, "LC-ωPBE-D3(BJ) against ωB97M-V": {"on_each_member's_sign": {"agree": 5, "disagree": 0}, "on_each_pair's_order": {"agree": 7, "disagree": 0, "too_close_to_tell": 3}, "mean_difference": 10.4, "mean_absolute_difference_as_percent_of_the_mean_size": 16.0, "mean_absolute_difference_in_changes_between_members_as_percent_of_their_mean_size": 23.4}, "CCSD(T) against ωB97M-V": {"on_each_member's_sign": {"agree": 5, "disagree": 0}, "on_each_pair's_order": {"agree": 7, "disagree": 0, "too_close_to_tell": 3}, "mean_difference": 6.12, "mean_absolute_difference_as_percent_of_the_mean_size": 9.2, "mean_absolute_difference_in_changes_between_members_as_percent_of_their_mean_size": 7.3}, "ωB97M-V in C-PCM against ωB97M-V": {"on_each_member's_sign": {"agree": 5, "disagree": 0}, "on_each_pair's_order": {"agree": 7, "disagree": 0, "too_close_to_tell": 3}, "mean_difference": -4.44, "mean_absolute_difference_as_percent_of_the_mean_size": 7.5, "mean_absolute_difference_in_changes_between_members_as_percent_of_their_mean_size": 7.8}}}]}